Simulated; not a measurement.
{"series": "Adsorption of compounds of Al on bare wurtzite ZnO(10-10)", "what_changes": "the ligands", "about": "These values are gathered from the members' own records, and the series may have further members that aren't given here. A pair of members is compared in the methods that have both. The methods disagree on it if two put it in opposite orders, each by more than any stated margin, and it's otherwise too close to tell if one is within that margin. Signs are counted likewise. A percentage is null where the mean size is within the margin. Agreement between methods doesn't show that they're right.", "quantities": [{"quantity": "adsorption energy, in eV", "methods_and_checks": ["Plane-wave PAW DFT, with one adsorbate in a periodic slab's cell. A learned potential proposed the poses, r²SCAN+rVV10 relaxed the best, and the other functionals took its lowest structure, which they relaxed again on metals and left as it was elsewhere, so another form may be lower in them. Each value is for the lowest structure found in which the adsorbate stays whole, counted from the clean slab and the free adsorbate, and is negative for binding. A member that reacted in every start, or in effect in its lowest structure, is missing. Reactions weren't searched for and no barrier was calculated, so a member with no remark on a lower product may be only metastable too. Members can also differ in their cell, as each one's coverage shows, and unlike surfaces in their slab's thickness and in how fully they're ended."], "members": [{"member": "AlCl3", "note": "0.7 per nm²; Al bonded to the surface's O at 1.87 Å; counted from the monomer, though its vapour can be largely dimers; its class is unchecked against measurements", "r²SCAN+rVV10": -3.75, "rev-vdW-DF2": -3.31, "RPBE-D3": -3.39, "HSE06-D3": -3.89, "ωB97M-V": -3.87}, {"member": "AlMe2Cl", "note": "0.7 per nm²; Al bonded to the surface's O at 1.81 Å; counted from the monomer, though its vapour can be largely dimers; the search also met a lower product of a reaction, at -3.26 eV in r²SCAN+rVV10; its class is unchecked against measurements", "r²SCAN+rVV10": -2.87, "rev-vdW-DF2": -2.48, "RPBE-D3": -2.67, "HSE06-D3": -2.99, "ωB97M-V": -2.92}, {"member": "AlMe3", "note": "0.7 per nm²; Al bonded to the surface's O at 1.81 Å; counted from the monomer, though its vapour can be largely dimers; the search also met a lower product of a reaction, at -2.85 eV in r²SCAN+rVV10; its class is unchecked against measurements", "r²SCAN+rVV10": -2.49, "rev-vdW-DF2": -2.15, "RPBE-D3": -2.31, "HSE06-D3": -2.57, "ωB97M-V": -2.5}, {"member": "AlMe2(OiPr)", "note": "0.7 per nm²; Al bonded to the surface's O at 1.83 Å; counted from the monomer, though its vapour can be largely dimers; its class is unchecked against measurements", "r²SCAN+rVV10": -3.25, "rev-vdW-DF2": -2.8, "RPBE-D3": -3.01, "HSE06-D3": -3.31, "ωB97M-V": -3.29}, {"member": "AlEt3", "note": "0.7 per nm²; Al bonded to the surface's O at 1.81 Å; counted from the monomer, though its vapour can be largely dimers; its class is unchecked against measurements", "r²SCAN+rVV10": -2.96, "rev-vdW-DF2": -2.46, "RPBE-D3": -2.71, "HSE06-D3": -2.96, "ωB97M-V": -2.93}], "agreement": {"margin": 0.05, "all methods": {"on_each_member's_sign": {"agree": 5, "disagree": 0}, "on_each_pair's_order": {"agree": 9, "disagree": 0, "too_close_to_tell": 1}}, "rev-vdW-DF2 against r²SCAN+rVV10": {"on_each_member's_sign": {"agree": 5, "disagree": 0}, "on_each_pair's_order": {"agree": 9, "disagree": 0, "too_close_to_tell": 1}, "mean_difference": 0.424, "mean_absolute_difference_as_percent_of_the_mean_size": 13.8, "mean_absolute_difference_in_changes_between_members_as_percent_of_their_mean_size": 13.1}, "RPBE-D3 against r²SCAN+rVV10": {"on_each_member's_sign": {"agree": 5, "disagree": 0}, "on_each_pair's_order": {"agree": 9, "disagree": 0, "too_close_to_tell": 1}, "mean_difference": 0.246, "mean_absolute_difference_as_percent_of_the_mean_size": 8.0, "mean_absolute_difference_in_changes_between_members_as_percent_of_their_mean_size": 14.1}, "HSE06-D3 against r²SCAN+rVV10": {"on_each_member's_sign": {"agree": 5, "disagree": 0}, "on_each_pair's_order": {"agree": 9, "disagree": 0, "too_close_to_tell": 1}, "mean_difference": -0.08, "mean_absolute_difference_as_percent_of_the_mean_size": 2.6, "mean_absolute_difference_in_changes_between_members_as_percent_of_their_mean_size": 11.7}, "ωB97M-V against r²SCAN+rVV10": {"on_each_member's_sign": {"agree": 5, "disagree": 0}, "on_each_pair's_order": {"agree": 9, "disagree": 0, "too_close_to_tell": 1}, "mean_difference": -0.038, "mean_absolute_difference_as_percent_of_the_mean_size": 1.6, "mean_absolute_difference_in_changes_between_members_as_percent_of_their_mean_size": 11.7}}}]}